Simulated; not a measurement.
{"formula": "GdCrOSe2", "space_group": "C2/m", "property": "plasma frequency and Fermi velocity", "method": {"name": "r²SCAN", "program": "The DFT code and BoltzTraP2 26.3.1", "known_error": "In our tests on 28 metals, its plasma frequencies missed the measured ones by 13% in the median and were mostly too high, most of all in the magnets Fe and FeSn, at 1.7 and 2.6 times the measured."}, "notes": ["BoltzTraP2 interpolated the bands from 1143 irreducible k-points. The sums over the Fermi surface are at 300 K, without spin–orbit coupling. The plasma frequency is Drude's, unscreened. All electrons are taken to have one mean free path λ, which isn't calculated. Correlations that make electrons heavier are left out.", "These are the figures of the magnetic order that is given, and can change much with that order.", "The remaining notes are on the crystal's structure and ground state.", "r²SCAN can give a metal moments that are too large, or that the real one lacks, and can choose the wrong order."], "caution": "Some of these results are doubtful; see the notes after them.", "values": {"plasma_frequency_eV": 0.54, "rms_fermi_velocity_1e5_m_per_s": 1.95, "resistivity_times_mean_free_path_1e-16_ohm_m2": 418, "lowest_plasma_frequency_eV": 0.37, "highest_plasma_frequency_eV": 0.67, "resistivity_times_mean_free_path_along_best_axis_1e-16_ohm_m2": 340, "resistivity_times_mean_free_path_along_worst_axis_1e-16_ohm_m2": 501}, "structure": {"cell": {"a": 11.612, "b": 3.782, "c": 8.149, "beta": 91.19}, "sites": [["Gd", "4i", 0.2278, 0, 0.3087], ["Cr", "2a", 0, 0, 0], ["Cr", "2d", 0, 0.5, 0.5], ["O", "4i", 0.3334, 0, 0.5581], ["Se", "4i", 0.05, 0, 0.7004], ["Se", "4i", 0.3573, 0, 0.9681]], "relaxed_in": "r²SCAN", "starting_structure": "a guess, made by putting other elements into another crystal's structure, and relaxing or resizing it with learned potentials"}, "ground_state": {"method": "r²SCAN", "program": "dft", "energy_above_hull_meV_per_atom": 9, "magnetic_order": "antiferromagnetic"}, "notes_on_the_results": {"notes": ["The plasma frequency is 0.67 eV along b, 0.54 along a and 0.37 along c, with a root mean square of 0.54. On their own k-mesh, these sums have 0.053 states per eV and atom at the Fermi level.", "The resistivity times λ is 340 × 10⁻¹⁶ Ω m² along b, 446 along c and 501 normal to the bc plane, with a harmonic mean of 418.", "In this method it has few carriers, whose number rests on a slight overlap of the bands, so these figures are only rough.", "The remaining notes are on the crystal's structure and ground state.", "The ground state's bands, in r²SCAN, touch or overlap only slightly, and that functional can close a real gap."]}, "run_times": {"this_property": ["r²SCAN single point with band energies, 9 runs (20 atoms, 270 k-points, spin-polarised): from 78 s (bands at 63 k-points) to 6.6 min (bands at 320 k-points) on 16 vCPUs (Intel Xeon), summing to 29 min.", "BoltzTraP2, band interpolation and Boltzmann transport, 4 runs (20 atoms, 4 bands): from 2 s (63 irreducible k-points) to 5 s (1,143 irreducible k-points) on 4 vCPUs (Intel Xeon), summing to 11 s.", "Together these used 7.7 vCPU-hours."]}}